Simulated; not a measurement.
{"series": "The cleavage of fcc Cu, with Nb on Cu sites, 1 in 4 cells", "what_changes": "the plane", "about": "These values are gathered from the members' own records, and the series may have further members that aren't given here. A pair of members is compared in the methods that have both. The methods disagree on it if two put it in opposite orders, each by more than any stated margin, and it's otherwise too close to tell if one is within that margin. Signs are counted likewise. A percentage is null where the mean size is within the margin. Agreement between methods doesn't show that they're right.", "quantities": [{"quantity": "the change in the relaxed work of separation, in eV for each guest", "methods_and_checks": ["The work of separation is the energy to part the crystal at a cut, per unit area, and so is the sum of the two new faces' energies. The rigid one moves the two sides apart with no atom relaxed, and the traction is its slope with the opening. The relaxed work's change for each guest is the guest's energy on the new face less that in the crystal, which is the segregation energy in Rice and Wang's theory of embrittlement. A negative one weakens the crystal. The number of guests is fixed, as in a fast fracture, and every cell is neutral. r²SCAN relaxed a member in VASP 6.6.1 (a patched build), and any other functional is a single point on its structures, strained to its own lattice but for HSE06 and r²SCAN+rVV10. On the cases calculated so far, the main method missed its check against published measurements, most of them taken from abstracts or at second hand: against solutes' measured enthalpies of segregation to elements' surfaces, the sign was right in 63 of 69. The size was off by 85% (0.33 eV) at the median of 30, and typically 1.7 times the measured one, and the order was right in 87% of the pairs whose measurements differ by over 30%."], "members": [{"member": "(1 1 1)", "note": "From either of two starts, a single point for PBEsol's value kept under half the moments of the state that it repeats, so it may be another magnetic state's.", "r2SCAN": -0.15, "PBEsol": -0.05, "RPBE": 0.2, "r2SCAN+rVV10": -0.16}, {"member": "(1 0 0)", "note": "From either of two starts, a single point for PBEsol's value kept under half the moments of the state that it repeats, so it may be another magnetic state's. From either of two starts, a single point for RPBE's value kept under half the moments of the state that it repeats, so it may be another magnetic state's.", "r2SCAN": 0.12, "PBEsol": 0.22, "RPBE": 0.46, "r2SCAN+rVV10": 0.08}], "agreement": {"margin": 0.03, "all methods": {"on_each_member's_sign": {"agree": 1, "disagree": 1}, "on_each_pair's_order": {"agree": 1, "disagree": 0}}, "PBEsol against r2SCAN": {"on_each_member's_sign": {"agree": 2, "disagree": 0}, "on_each_pair's_order": {"agree": 1, "disagree": 0}, "mean_difference": 0.1, "mean_absolute_difference_as_percent_of_the_mean_size": 74.1, "mean_absolute_difference_in_changes_between_members_as_percent_of_their_mean_size": 0.0}, "RPBE against r2SCAN": {"on_each_member's_sign": {"agree": 1, "disagree": 1}, "on_each_pair's_order": {"agree": 1, "disagree": 0}, "mean_difference": 0.345, "mean_absolute_difference_as_percent_of_the_mean_size": 255.6, "mean_absolute_difference_in_changes_between_members_as_percent_of_their_mean_size": 3.7}, "r2SCAN+rVV10 against r2SCAN": {"on_each_member's_sign": {"agree": 2, "disagree": 0}, "on_each_pair's_order": {"agree": 1, "disagree": 0}, "mean_difference": -0.025, "mean_absolute_difference_as_percent_of_the_mean_size": 18.5, "mean_absolute_difference_in_changes_between_members_as_percent_of_their_mean_size": 11.1}}}, {"quantity": "the change in the peak of the rigid traction, in per cent", "methods_and_checks": ["The work of separation is the energy to part the crystal at a cut, per unit area, and so is the sum of the two new faces' energies. The rigid one moves the two sides apart with no atom relaxed, and the traction is its slope with the opening. The relaxed work's change for each guest is the guest's energy on the new face less that in the crystal, which is the segregation energy in Rice and Wang's theory of embrittlement. A negative one weakens the crystal. The number of guests is fixed, as in a fast fracture, and every cell is neutral. r²SCAN relaxed a member in VASP 6.6.1 (a patched build), and any other functional is a single point on its structures, strained to its own lattice but for HSE06 and r²SCAN+rVV10. On the cases calculated so far, the main method missed its check against published measurements, most of them taken from abstracts or at second hand: against solutes' measured enthalpies of segregation to elements' surfaces, the sign was right in 63 of 69. The size was off by 85% (0.33 eV) at the median of 30, and typically 1.7 times the measured one, and the order was right in 87% of the pairs whose measurements differ by over 30%."], "members": [{"member": "(1 1 1)", "note": "From either of two starts, a single point for PBEsol's value kept under half the moments of the state that it repeats, so it may be another magnetic state's.", "r2SCAN": -1.1, "PBEsol": -0.2, "RPBE": 4.5, "r2SCAN+rVV10": -1.0}, {"member": "(1 0 0)", "note": "From either of two starts, a single point for PBEsol's value kept under half the moments of the state that it repeats, so it may be another magnetic state's. From either of two starts, a single point for RPBE's value kept under half the moments of the state that it repeats, so it may be another magnetic state's.", "r2SCAN": 3.6, "PBEsol": 3.7, "RPBE": 8.6, "r2SCAN+rVV10": 3.4}], "agreement": {"margin": 1.0, "all methods": {"on_each_member's_sign": {"agree": 1, "disagree": 1}, "on_each_pair's_order": {"agree": 1, "disagree": 0}}, "PBEsol against r2SCAN": {"on_each_member's_sign": {"agree": 1, "disagree": 0, "too_close_to_tell": 1}, "on_each_pair's_order": {"agree": 1, "disagree": 0}, "mean_difference": 0.5, "mean_absolute_difference_as_percent_of_the_mean_size": 21.3, "mean_absolute_difference_in_changes_between_members_as_percent_of_their_mean_size": 17.0}, "RPBE against r2SCAN": {"on_each_member's_sign": {"agree": 1, "disagree": 1}, "on_each_pair's_order": {"agree": 1, "disagree": 0}, "mean_difference": 5.3, "mean_absolute_difference_as_percent_of_the_mean_size": 225.5, "mean_absolute_difference_in_changes_between_members_as_percent_of_their_mean_size": 12.8}, "r2SCAN+rVV10 against r2SCAN": {"on_each_member's_sign": {"agree": 1, "disagree": 0, "too_close_to_tell": 1}, "on_each_pair's_order": {"agree": 1, "disagree": 0}, "mean_difference": -0.05, "mean_absolute_difference_as_percent_of_the_mean_size": 6.4, "mean_absolute_difference_in_changes_between_members_as_percent_of_their_mean_size": 6.4}}}]}